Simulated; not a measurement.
{"subject": "Diffusion of Ti along the Σ3 (111)[1-10] symmetric tilt boundary of Ir (fcc)", "series": ["Solutes and the host's own atoms diffusing along the Σ3 (111)[1-10] symmetric tilt boundary of Ir (fcc), in which the moving element changes", "Diffusion of Ti along grain boundaries of Ir (fcc), in which the boundary changes", "Diffusion of Ti along the Σ3 (111)[1-10] symmetric tilt boundary of metals, in which the host changes"], "method": "Plane-wave PAW r²SCAN, at a cutoff of 570 eV, with no spin–orbit coupling, zero-point energy, tunnelling or entropy. The periodic cell has 144 sites and one defect, 9.4 Å from its images. Its size is fixed, as are the atoms at its second boundary, 13.3 Å away. The perfect crystal's cell has 108 sites, and meshes that are about as dense. A learned potential proposed the defect's forms and the hops between them, some of several atoms at once, within about 4.5 Å of the boundary. An optimiser of ours then relaxed on r²SCAN's forces the forms that might be lowest, and the forms and saddles of the lowest routes, aiming at 0.03 eV/Å, on 6 k-points and with a Gaussian smearing of 0.25 eV. Those runs had no spin. Hops in which atoms pass from site to site in a ring round the cell were left out. Each relaxed hop was traced from end to end, in steps that move no atom by more than about 1 Å, so a short one may have no points but its ends and its top. No frequencies were calculated. Each energy is a single point on 30 k-points, with a search for lower electronic states, extrapolated from a smearing of 0.15 eV. There the program solves a few k-points and interpolates to the rest, and the search's trials take a coarser mesh. The other methods are such single points on r²SCAN's deciding structures, on 30 k-points, scaled to their own volume of Ir: PBEsol (330 eV, lengths × 0.9959) and RPBE (330 eV, lengths × 1.011). Lengths, charges and moments are r²SCAN's. A route is a chain of hops that carries Ti on without end, at least partly along the named direction, and its migration barrier is its highest point over that defect's lowest form. A guest and its vacancy or extra atom travel together, within about half the cell's width, so routes on which they part are left out. Each activation energy counts from the lowest state in its own cell, so where the boundary binds the mover it can have a higher one than the crystal and still carry more. An activation energy adds the cost of forming that defect from the lowest state of Ti in the same cell, with the host's atoms taken from or given to the perfect crystal.", "known_errors": "In random cases without a gap, a second search, twice as hard and on another potential, changed the easiest direction's value by 0.03 eV on average (2% of the mean value), and by over 0.1 eV in 4 of 32, and the other direction's by 0.02 eV on average (1% of the mean value), and by over 0.1 eV in 3 of 32. In tests, mostly of metals' grain boundaries, a new search in a cell of about twice the area changed the easiest direction's value by 0.15 eV on average (8% of the mean value), and by over 0.1 eV in 7 of 12, and the other direction's by 0.13 eV on average (6% of the mean value), and by over 0.1 eV in 3 of 11. One ordered boundary or interface at 0 K isn't a real one, which is more disordered and has many routes.", "lab_check": "This sort missed its lab check, of activation energies in metals. Differences between guests in one metal were off by 0.41 eV, or 148% of their measured size. Differences between metals' self-diffusion were off by 0.50 eV, or 54% of their measured size. Most guests' measurements are of the triple product, which includes segregation, and were compared with the route's top over the guest in the perfect crystal. The median of three of our higher-energy boundaries stood for a polycrystal. Each was taken in its easiest direction, though a real polycrystal needs the harder ones too.", "clean_boundary": {"method": "r²SCAN", "crystal": "fcc", "sigma": 3, "disorientation_deg": 60.0, "excess_volume_A": 0.0, "work_of_separation_J_m2": 4.87, "roomiest_hole_radius_A": 1.93, "roomiest_hole_radius_in_the_bulk_A": 1.92, "repeat_in_coincidence_cells": 1, "found_by": "A search of 3,887 trials on interatomic potentials, ranked by the learned PET-MAD, varied the grains' slide, the boundary's number of atoms and its repeat, at the crystal's composition. r²SCAN relaxed the lowest candidates, and this is the lowest of those that ended soundly, or the simplest that ties with it."}, "in_the_perfect_crystal": [{"defect": "Ti on a site", "searched": {"PET-MAD": {"starts": 5, "forms": 1}, "r²SCAN": {"forms": 1}}, "forms": [{"form": "A", "Ti": {"neighbours_A": {"Ir": [2.7, 2.7, 2.7, 2.7, 2.7, 2.71, 2.71, 2.71, 2.71, 2.71, 2.71, 2.71]}, "next_atom_beyond_those_A": 3.83, "Voronoi_volume_A3": 14.0, "from_the_nearest_Ir_site_A": 0.0, "Bader_charge_e": 1.62}, "over_the_lowest_form_eV": {"r²SCAN": 0.0}}], "lowest_form_over_the_lowest_state_of_Ti_here_eV": {"r²SCAN": 0.0, "PBEsol": 0.0, "RPBE": 0.0}}, {"defect": "Ti in place of Ir, with one Ir vacancy", "searched": {"PET-MAD": {"starts": 20, "forms": 6, "paths": 14}, "r²SCAN": {"forms": 5, "paths": 3, "further_tops_looked_at": 3}}, "forms": [{"form": "A", "Ti": {"neighbours_A": {"Ir": [2.68, 2.68, 2.68, 2.68, 2.71, 2.71, 2.71, 2.72, 2.73, 2.73, 2.73, 2.78]}, "next_atom_beyond_those_A": 3.8, "Voronoi_volume_A3": 14.1, "from_the_nearest_Ir_site_A": 0.05, "Bader_charge_e": 1.63}, "emptiest_Ir_site_before_it_was_emptied": {"neighbours_A": {"Ir": [2.72, 2.72, 2.72, 2.72, 2.72, 2.72, 2.72, 2.72, 2.72, 2.72, 2.72, 2.72]}, "next_atom_beyond_those_A": 3.84, "Voronoi_volume_A3": 14.2}, "nearest_atom_to_that_site_now_A": 2.68, "Ti_to_that_A": 5.38, "over_the_lowest_form_eV": {"r²SCAN": 0.0}}, {"form": "B", "Ti": {"neighbours_A": {"Ir": [2.7, 2.7, 2.7, 2.7, 2.71, 2.71, 2.71, 2.71, 2.71, 2.71, 2.71, 2.71]}, "next_atom_beyond_those_A": 3.83, "Voronoi_volume_A3": 14.0, "from_the_nearest_Ir_site_A": 0.0, "Bader_charge_e": 1.62}, "emptiest_Ir_site_before_it_was_emptied": {"neighbours_A": {"Ir": [2.72, 2.72, 2.72, 2.72, 2.72, 2.72, 2.72, 2.72, 2.72, 2.72, 2.72, 2.72]}, "next_atom_beyond_those_A": 3.84, "Voronoi_volume_A3": 14.2}, "nearest_atom_to_that_site_now_A": 2.66, "Ti_to_that_A": 7.19, "over_the_lowest_form_eV": {"r²SCAN": 0.06}}, {"form": "C", "Ti": {"neighbours_A": {"Ir": [2.7, 2.7, 2.7, 2.7, 2.7, 2.7, 2.7, 2.71, 2.71, 2.71, 2.73, 2.73]}, "next_atom_beyond_those_A": 3.83, "Voronoi_volume_A3": 14.0, "from_the_nearest_Ir_site_A": 0.0, "Bader_charge_e": 1.62}, "emptiest_Ir_site_before_it_was_emptied": {"neighbours_A": {"Ir": [2.72, 2.72, 2.72, 2.72, 2.72, 2.72, 2.72, 2.72, 2.72, 2.72, 2.72, 2.72]}, "next_atom_beyond_those_A": 3.84, "Voronoi_volume_A3": 14.2}, "nearest_atom_to_that_site_now_A": 2.67, "Ti_to_that_A": 4.71, "over_the_lowest_form_eV": {"r²SCAN": 0.2}}, {"form": "D", "Ti": {"neighbours_A": {"Ir": [2.66, 2.66, 2.66, 2.66, 2.69, 2.69, 2.75, 2.75, 2.75, 2.75, 2.79]}, "next_atom_beyond_those_A": 3.73, "Voronoi_volume_A3": 15.3, "from_the_nearest_Ir_site_A": 0.1, "Bader_charge_e": 1.62}, "emptiest_Ir_site_before_it_was_emptied": {"neighbours_A": {"Ir": [2.72, 2.72, 2.72, 2.72, 2.72, 2.72, 2.72, 2.72, 2.72, 2.72, 2.72, 2.72]}, "next_atom_beyond_those_A": 3.84, "Voronoi_volume_A3": 14.2}, "nearest_atom_to_that_site_now_A": 2.62, "Ti_to_that_A": 2.62, "over_the_lowest_form_eV": {"r²SCAN": 0.29}}], "lowest_form_over_the_lowest_state_of_Ti_here_eV": {"r²SCAN": 1.58, "PBEsol": 1.83, "RPBE": 1.5}, "main_hops": [{"hop": 1, "between_forms": ["D", "D"], "atoms_that_move_A": [["Ti", 2.52]], "Ti_at_the_top": {"neighbours_A": {"Ir": [2.44, 2.45, 2.45, 2.45]}, "next_atom_beyond_those_A": 2.96, "Voronoi_volume_A3": 17.6, "Bader_charge_e": 1.63}, "top_over_its_two_ends_eV": {"r²SCAN": [1.57, 1.57]}, "top_over_the_lowest_form_eV": {"r²SCAN": 1.87}}, {"hop": 2, "between_forms": ["A", "C"], "atoms_that_move_A": [["Ir", 2.66]], "Ir_at_the_top": {"neighbours_A": {"Ir": [2.47, 2.49, 2.49, 2.52, 2.88, 2.88, 2.92, 2.93]}, "next_atom_beyond_those_A": 3.58, "Voronoi_volume_A3": 17.7, "Bader_charge_e": 0.09}, "top_over_its_two_ends_eV": {"r²SCAN": [2.79, 2.6]}, "top_over_the_lowest_form_eV": {"r²SCAN": 2.79}}, {"hop": 3, "between_forms": ["C", "D"], "atoms_that_move_A": [["Ir", 2.66]], "Ir_at_the_top": {"neighbours_A": {"Ir": [2.48, 2.49, 2.49, 2.51, 2.85, 2.9, 2.93, 2.97]}, "next_atom_beyond_those_A": 3.52, "Voronoi_volume_A3": 17.7, "Bader_charge_e": 0.06}, "top_over_its_two_ends_eV": {"r²SCAN": [2.66, 2.56]}, "top_over_the_lowest_form_eV": {"r²SCAN": 2.86}}], "lowest_route_in_any_direction": {"hops_in_a_repeat": 7, "repeat_A": 2.72, "highest_hop": 3, "migration_barrier_eV": {"r²SCAN": 2.86, "PBEsol": 2.97, "RPBE": 2.66}}}, {"defect": "Ti as an interstitial, or on a site beside an interstitial Ir atom", "not_calculated": "The learned potential put this defect's forms, and any routes that it found, over 1 eV above another's."}], "at_the_boundary": [{"defect": "Ti on a site", "searched": {"PET-MAD": {"starts": 15, "forms": 3}, "r²SCAN": {"forms": 3}}, "forms": [{"form": "A", "Ti": {"height_A": 2.19, "neighbours_A": {"Ir": [2.69, 2.69, 2.69, 2.69, 2.69, 2.7, 2.7, 2.7, 2.7, 2.73, 2.73, 2.73]}, "next_atom_beyond_those_A": 3.82, "Voronoi_volume_A3": 14.0, "from_the_nearest_Ir_site_A": 0.04, "Bader_charge_e": 1.62}, "over_the_lowest_form_eV": {"r²SCAN": 0.0}}, {"form": "B", "Ti": {"height_A": 0.0, "neighbours_A": {"Ir": [2.7, 2.7, 2.7, 2.7, 2.7, 2.7, 2.71, 2.71, 2.71, 2.71, 2.71, 2.71]}, "next_atom_beyond_those_A": 3.84, "Voronoi_volume_A3": 14.0, "from_the_nearest_Ir_site_A": 0.0, "Bader_charge_e": 1.61}, "over_the_lowest_form_eV": {"r²SCAN": 0.05}}], "lowest_form_over_the_lowest_state_of_Ti_here_eV": {"r²SCAN": 0.0, "PBEsol": 0.0, "RPBE": 0.0}}, {"defect": "Ti in place of Ir, with one Ir vacancy", "searched": {"PET-MAD": {"starts": 59, "forms": 28, "paths": 74}, "r²SCAN": {"forms": 5, "paths": 4, "further_tops_looked_at": 2}}, "forms": [{"form": "A", "Ti": {"height_A": 0.0, "neighbours_A": {"Ir": [2.69, 2.69, 2.69, 2.69, 2.69, 2.69, 2.73, 2.73, 2.73, 2.75, 2.75, 2.75]}, "next_atom_beyond_those_A": 3.84, "Voronoi_volume_A3": 14.1, "from_the_nearest_Ir_site_A": 0.0, "Bader_charge_e": 1.63}, "emptiest_Ir_site_before_it_was_emptied": {"height_A": 0.0, "neighbours_A": {"Ir": [2.72, 2.72, 2.72, 2.72, 2.72, 2.72, 2.73, 2.73, 2.73, 2.73, 2.73, 2.73]}, "next_atom_beyond_those_A": 3.85, "Voronoi_volume_A3": 14.3}, "nearest_atom_to_that_site_now_A": 2.68, "Ti_to_that_A": 5.44, "over_the_lowest_form_eV": {"r²SCAN": 0.0}}, {"form": "B", "Ti": {"height_A": 0.0, "neighbours_A": {"Ir": [2.65, 2.65, 2.65, 2.68, 2.68, 2.68, 2.74, 2.74, 2.76, 2.77, 2.8]}, "next_atom_beyond_those_A": 3.73, "Voronoi_volume_A3": 15.2, "from_the_nearest_Ir_site_A": 0.1, "Bader_charge_e": 1.62}, "emptiest_Ir_site_before_it_was_emptied": {"height_A": 0.0, "neighbours_A": {"Ir": [2.72, 2.72, 2.72, 2.72, 2.72, 2.72, 2.73, 2.73, 2.73, 2.73, 2.73, 2.73]}, "next_atom_beyond_those_A": 3.85, "Voronoi_volume_A3": 14.3}, "nearest_atom_to_that_site_now_A": 2.62, "Ti_to_that_A": 2.62, "over_the_lowest_form_eV": {"r²SCAN": 0.4}}], "lowest_form_over_the_lowest_state_of_Ti_here_eV": {"r²SCAN": 1.18, "PBEsol": 1.43, "RPBE": 1.13}, "main_hops": [{"hop": 1, "between_forms": ["B", "B"], "atoms_that_move_A": [["Ti", 2.52]], "Ti_at_the_top": {"height_A": 0.0, "neighbours_A": {"Ir": [2.37, 2.48, 2.48, 2.51, 2.89, 2.89, 2.9, 2.9]}, "next_atom_beyond_those_A": 3.47, "Voronoi_volume_A3": 17.4, "Bader_charge_e": 1.63}, "top_over_its_two_ends_eV": {"r²SCAN": [1.4, 1.4]}, "top_over_the_lowest_form_eV": {"r²SCAN": 1.8}}, {"hop": 2, "between_forms": ["one that isn't listed", "A"], "atoms_that_move_A": [["Ir", 2.67]], "Ir_at_the_top": {"height_A": 0.0, "neighbours_A": {"Ir": [2.42, 2.49, 2.49, 2.56, 2.84, 2.84, 2.89, 2.89]}, "next_atom_beyond_those_A": 3.44, "Voronoi_volume_A3": 17.6, "Bader_charge_e": 0.07}, "top_over_the_lowest_form_eV": {"r²SCAN": 2.5}}, {"hop": 3, "between_forms": ["B", "B"], "atoms_that_move_A": [["Ir", 2.72]], "Ir_at_the_top": {"height_A": 0.0, "neighbours_A": {"Ti": [2.34], "Ir": [2.52, 2.52, 2.62, 2.81, 2.81, 2.81, 2.81]}, "next_atom_beyond_those_A": 3.44, "Voronoi_volume_A3": 17.3, "Bader_charge_e": -0.13}, "top_over_its_two_ends_eV": {"r²SCAN": [2.1, 2.1]}, "top_over_the_lowest_form_eV": {"r²SCAN": 2.51}}, {"hop": 4, "between_forms": ["B", "A"], "atoms_that_move_A": [["Ir", 2.63]], "Ir_at_the_top": {"height_A": 0.0, "neighbours_A": {"Ir": [2.42, 2.49, 2.49, 2.56, 2.85, 2.85, 2.88, 2.88]}, "next_atom_beyond_those_A": 3.46, "Voronoi_volume_A3": 17.5, "Bader_charge_e": 0.07}, "top_over_its_two_ends_eV": {"r²SCAN": [2.15, 2.56]}, "top_over_the_lowest_form_eV": {"r²SCAN": 2.56}}], "lowest_route_along_[1-10]": {"hops_in_a_repeat": 7, "repeat_A": {"[1-10]": 1.36, "[11-2]": 2.35}, "highest_hop": 4, "migration_barrier_eV": {"r²SCAN": 2.56, "PBEsol": 2.65, "RPBE": 2.37}}, "lowest_route_along_[11-2]": {"hops_in_a_repeat": 7, "repeat_A": {"[1-10]": 1.36, "[11-2]": 2.35}, "highest_hop": 4, "migration_barrier_eV": {"r²SCAN": 2.56, "PBEsol": 2.65, "RPBE": 2.37}}}, {"defect": "Ti as an interstitial, or on a site beside an interstitial Ir atom", "not_calculated": "The learned potential put this defect's forms, and any routes that it found, over 1 eV above another's."}], "result": {"in the perfect crystal": {"carried_in_r²SCAN_by": "Ti in place of Ir, with one Ir vacancy", "activation_energy_eV": {"r²SCAN": 4.43, "PBEsol": 4.8, "RPBE": 4.15}}, "along [1-10]": {"carried_in_r²SCAN_by": "Ti in place of Ir, with one Ir vacancy", "activation_energy_eV": {"r²SCAN": 3.74, "PBEsol": 4.09, "RPBE": 3.5}}, "along [11-2]": {"carried_in_r²SCAN_by": "Ti in place of Ir, with one Ir vacancy", "activation_energy_eV": {"r²SCAN": 3.74, "PBEsol": 4.09, "RPBE": 3.5}}, "segregation_energy_eV_negative_if_bound": {"r²SCAN": -0.14, "PBEsol": -0.13, "RPBE": -0.12}, "easiest_top_over_the_lowest_state_in_the_perfect_crystal_eV": {"r²SCAN": 3.6, "PBEsol": 3.95, "RPBE": 3.38}, "easiest_direction_less_the_perfect_crystal_eV": {"r²SCAN": -0.7, "PBEsol": -0.71, "RPBE": -0.65}, "agreement": "The methods agree on the sign. In r²SCAN, PBEsol and RPBE the activation energy is lower along the boundary. They span 0.06 eV, or 8% of the largest.", "with_the_segregation_energy_counted": {"about": "That difference plus the segregation energy is the change in the activation energy of the flux of Ti, while it's dilute and in equilibrium with the perfect crystal. A strongly bound one soon fills its sites, and then gains less.", "easiest_direction_less_the_perfect_crystal_eV": {"r²SCAN": -0.83, "PBEsol": -0.84, "RPBE": -0.77}, "agreement": "The methods agree on the sign. In r²SCAN, PBEsol and RPBE that flux has a lower activation energy along the boundary. They span 0.07 eV, or 8% of the largest."}, "log10_rates": {"about": "The common logarithm of (kT/h) exp(−E/kT), per second, with that activation energy as E. The prefactor is assumed, and entropies and correlation are left out, so it may be off by a few powers of ten.", "at_100_C": {"easiest direction": {"r²SCAN": -37.6, "PBEsol": -42.3, "RPBE": -34.4, "spread": 7.9}, "perfect crystal": {"r²SCAN": -46.9, "PBEsol": -51.9, "RPBE": -43.2, "spread": 8.7}}, "at_400_C": {"easiest direction": {"r²SCAN": -14.9, "PBEsol": -17.5, "RPBE": -13.1, "spread": 4.4}, "perfect crystal": {"r²SCAN": -20.0, "PBEsol": -22.8, "RPBE": -17.9, "spread": 4.9}}}}, "structures": {"of": "Ti in place of Ir, with one Ir vacancy, at the boundary, relaxed in r²SCAN", "cell_A": [[8.1564, -4.7091, 0.0], [8.1564, 4.7091, 0.0], [0.0, 0.0, 26.646]], "boundary_at_z_A": 13.32, "symbols": "Ir Ir Ir Ir Ir Ir Ir Ir Ir Ir Ir Ir Ir Ir Ir Ir Ir Ir Ir Ir Ir Ir Ir Ir Ir Ir Ir Ir Ir Ir Ir Ir Ir Ir Ir Ir Ir Ir Ir Ir Ir Ir Ir Ir Ir Ir Ir Ir Ir Ir Ir Ir Ir Ir Ir Ir Ir Ir Ir Ir Ir Ir Ir Ir Ir Ir Ir Ir Ir Ir Ir Ir Ir Ir Ir Ir Ir Ir Ir Ir Ir Ir Ir Ir Ir Ir Ir Ir Ir Ir Ir Ir Ir Ir Ir Ir Ir Ir Ir Ir Ir Ir Ir Ir Ir Ir Ir Ir Ir Ir Ir Ir Ir Ir Ir Ir Ir Ir Ir Ir Ir Ir Ir Ir Ir Ir Ir Ir Ir Ir Ir Ir Ir Ir Ir Ir Ir Ir Ir Ir Ir Ir Ti", "lowest_form_A": [[0.68, 1.18, 0.0], [3.4, 1.18, 0.0], [4.76, 3.53, 0.0], [4.76, -1.18, 0.0], [6.12, 1.18, 0.0], [7.48, 3.53, 0.0], [7.48, -1.18, 0.0], [8.84, 1.18, 0.0], [10.2, 3.53, 0.0], [10.2, -1.18, 0.0], [11.56, 1.18, 0.0], [14.27, 1.18, 0.0], [2.04, 0.39, 2.23], [2.04, 1.96, 4.45], [0.68, 1.18, 6.68], [2.04, 0.4, 8.91], [2.03, 1.96, 11.14], [2.03, 1.96, 15.51], [2.04, 0.4, 17.74], [0.68, 1.18, 19.97], [2.04, 1.96, 22.2], [2.04, 0.39, 24.41], [4.76, 0.39, 2.23], [4.76, 1.96, 4.44], [3.4, 1.18, 6.67], [4.76, 0.4, 8.9], [4.78, 1.96, 11.14], [3.43, 1.16, 13.32], [4.78, 1.96, 15.51], [4.76, 0.4, 17.74], [3.4, 1.18, 19.98], [4.76, 1.96, 22.2], [4.76, 0.39, 24.41], [6.12, 2.75, 2.23], [6.12, 4.32, 4.45], [4.76, 3.53, 6.67], [6.12, 2.74, 8.9], [6.12, 4.3, 11.12], [4.77, 3.52, 13.32], [6.12, 4.3, 15.52], [6.12, 2.74, 17.74], [4.76, 3.53, 19.98], [6.12, 4.32, 22.2], [6.12, 2.75, 24.41], [6.12, -1.96, 2.23], [6.12, -0.39, 4.44], [4.76, -1.18, 6.67], [6.1, -1.95, 8.87], [6.11, -0.38, 11.13], [4.76, -1.16, 13.32], [6.11, -0.37, 15.51], [6.1, -1.95, 17.77], [4.76, -1.18, 19.98], [6.12, -0.39, 22.2], [6.12, -1.96, 24.41], [7.48, 0.39, 2.23], [7.48, 1.96, 4.44], [6.12, 1.18, 6.67], [7.47, 0.39, 8.9], [7.46, 1.95, 11.13], [7.46, 1.95, 15.51], [7.47, 0.39, 17.74], [6.12, 1.18, 19.97], [7.48, 1.96, 22.2], [7.48, 0.39, 24.41], [8.84, 2.75, 2.23], [8.84, 4.32, 4.45], [7.48, 3.53, 6.67], [8.84, 2.73, 8.87], [8.84, 4.32, 11.14], [7.44, 3.51, 13.32], [8.84, 4.32, 15.51], [8.84, 2.73, 17.77], [7.48, 3.53, 19.98], [8.84, 4.32, 22.2], [8.84, 2.75, 24.41], [8.84, -1.96, 2.23], [8.84, -0.39, 4.45], [7.48, -1.18, 6.67], [8.83, -1.96, 8.91], [8.82, -0.39, 11.12], [7.47, -1.14, 13.32], [8.82, -0.39, 15.52], [8.83, -1.96, 17.74], [7.48, -1.18, 19.98], [8.84, -0.39, 22.2], [8.84, -1.96, 24.41], [10.2, 0.39, 2.24], [10.2, 1.96, 4.44], [8.84, 1.18, 6.67], [10.2, 0.39, 8.9], [10.18, 1.97, 11.11], [8.82, 1.18, 13.32], [10.18, 1.97, 15.54], [10.19, 0.39, 17.75], [8.84, 1.18, 19.98], [10.2, 1.96, 22.2], [10.2, 0.39, 24.41], [11.56, 2.75, 2.24], [11.56, 4.31, 4.45], [10.19, 3.53, 6.68], [11.55, 2.75, 8.9], [11.57, 4.33, 11.12], [10.21, 3.52, 13.32], [11.57, 4.33, 15.52], [11.55, 2.75, 17.75], [10.19, 3.53, 19.97], [11.56, 4.31, 22.2], [11.55, 2.75, 24.41], [11.56, -1.96, 2.23], [11.56, -0.39, 4.44], [10.2, -1.18, 6.68], [11.57, -1.96, 8.87], [11.55, -0.41, 11.1], [10.2, -1.16, 13.32], [11.55, -0.4, 15.54], [11.57, -1.96, 17.77], [10.2, -1.18, 19.97], [11.56, -0.39, 22.2], [11.55, -1.96, 24.41], [12.91, 0.39, 2.24], [12.91, 1.96, 4.44], [11.56, 1.18, 6.67], [12.92, 0.39, 8.9], [12.93, 1.97, 11.1], [11.56, 1.18, 13.32], [12.93, 1.97, 15.54], [12.92, 0.39, 17.75], [11.56, 1.18, 19.98], [12.92, 1.96, 22.2], [12.91, 0.39, 24.41], [15.63, 0.39, 2.23], [15.63, 1.96, 4.45], [14.28, 1.18, 6.68], [15.64, 0.39, 8.91], [15.64, 1.95, 11.14], [14.26, 1.17, 13.32], [15.64, 1.95, 15.51], [15.64, 0.39, 17.74], [14.28, 1.18, 19.97], [15.64, 1.96, 22.2], [15.63, 0.39, 24.41], [0.68, 1.18, 13.32]], "top_of_the_easiest_route_A": [[0.68, 1.18, 0.0], [3.4, 1.18, 0.0], [4.76, 3.53, 0.0], [4.76, -1.18, 0.0], [6.12, 1.18, 0.0], [7.48, 3.53, 0.0], [7.48, -1.18, 0.0], [8.84, 1.18, 0.0], [10.2, 3.53, 0.0], [10.2, -1.18, 0.0], [11.56, 1.18, 0.0], [14.27, 1.18, 0.0], [2.04, 0.39, 2.23], [2.04, 1.96, 4.44], [0.68, 1.17, 6.68], [2.04, 0.39, 8.92], [2.03, 1.98, 11.12], [2.03, 1.98, 15.53], [2.04, 0.39, 17.72], [0.68, 1.17, 19.97], [2.04, 1.96, 22.2], [2.04, 0.39, 24.41], [4.76, 0.39, 2.23], [4.76, 1.96, 4.44], [3.4, 1.17, 6.66], [4.76, 0.4, 8.9], [4.76, 2.02, 11.05], [4.76, 2.02, 15.6], [4.75, 0.4, 17.75], [3.4, 1.17, 19.98], [4.76, 1.96, 22.21], [4.76, 0.39, 24.42], [6.12, 2.75, 2.23], [6.12, 4.32, 4.45], [4.76, 3.53, 6.65], [6.13, 2.75, 8.88], [6.14, 4.3, 11.11], [4.75, 3.56, 13.32], [6.15, 4.3, 15.54], [6.13, 2.75, 17.76], [4.76, 3.53, 19.99], [6.12, 4.32, 22.2], [6.12, 2.75, 24.41], [6.12, -1.96, 2.23], [6.12, -0.39, 4.44], [4.76, -1.18, 6.67], [6.1, -1.95, 8.88], [6.09, -0.36, 11.17], [4.76, -1.42, 13.32], [6.1, -0.36, 15.47], [6.1, -1.95, 17.76], [4.76, -1.18, 19.98], [6.12, -0.39, 22.2], [6.12, -1.96, 24.41], [7.48, 0.39, 2.23], [7.48, 1.96, 4.44], [6.12, 1.18, 6.67], [7.47, 0.38, 8.91], [7.48, 1.96, 11.12], [4.81, 1.0, 13.32], [7.48, 1.96, 15.53], [7.47, 0.38, 17.73], [6.12, 1.18, 19.98], [7.48, 1.96, 22.2], [7.48, 0.39, 24.41], [8.84, 2.75, 2.23], [8.84, 4.32, 4.44], [7.48, 3.54, 6.66], [8.84, 2.73, 8.87], [8.86, 4.34, 11.14], [7.46, 3.49, 13.32], [8.86, 4.34, 15.5], [8.84, 2.73, 17.77], [7.48, 3.54, 19.98], [8.84, 4.32, 22.2], [8.84, 2.75, 24.41], [8.84, -1.96, 2.23], [8.84, -0.39, 4.44], [7.48, -1.18, 6.68], [8.83, -1.96, 8.9], [8.82, -0.39, 11.12], [7.5, -1.18, 13.32], [8.82, -0.39, 15.52], [8.83, -1.96, 17.75], [7.48, -1.18, 19.97], [8.84, -0.39, 22.2], [8.84, -1.96, 24.41], [10.2, 0.39, 2.24], [10.2, 1.96, 4.44], [8.83, 1.18, 6.67], [10.19, 0.39, 8.89], [10.19, 1.98, 11.1], [8.83, 1.15, 13.32], [10.19, 1.98, 15.54], [10.19, 0.39, 17.76], [8.83, 1.18, 19.97], [10.2, 1.96, 22.2], [10.2, 0.39, 24.41], [11.56, 2.75, 2.23], [11.56, 4.32, 4.45], [10.19, 3.53, 6.68], [11.56, 2.75, 8.91], [11.56, 4.37, 11.2], [10.17, 3.48, 13.32], [11.57, 4.37, 15.44], [11.56, 2.76, 17.74], [10.19, 3.53, 19.97], [11.56, 4.32, 22.2], [11.56, 2.75, 24.41], [11.56, -1.96, 2.23], [11.56, -0.39, 4.44], [10.19, -1.18, 6.66], [11.56, -1.95, 8.85], [11.54, -0.42, 11.1], [10.2, -1.22, 13.32], [11.54, -0.42, 15.54], [11.56, -1.95, 17.79], [10.19, -1.18, 19.99], [11.56, -0.39, 22.2], [11.55, -1.96, 24.42], [12.91, 0.39, 2.24], [12.91, 1.96, 4.44], [11.56, 1.18, 6.68], [12.92, 0.38, 8.88], [12.92, 1.93, 11.09], [11.53, 1.12, 13.32], [12.92, 1.93, 15.56], [12.92, 0.38, 17.76], [11.56, 1.18, 19.97], [12.92, 1.96, 22.2], [12.91, 0.39, 24.41], [15.63, 0.4, 2.23], [15.63, 1.96, 4.45], [14.28, 1.18, 6.67], [15.64, 0.39, 8.9], [15.64, 1.96, 11.13], [14.31, 1.13, 13.32], [15.64, 1.96, 15.52], [15.64, 0.39, 17.75], [14.28, 1.18, 19.97], [15.64, 1.96, 22.2], [15.63, 0.4, 24.41], [0.72, 1.15, 13.32]]}, "run_times": ["search for forms and paths on the learned potential PET-MAD, 14 runs (107 to 144 atoms): 2 to 2,551 s each on 8 vCPUs (AMD EPYC, Intel Xeon).", "search for forms and paths on the learned potential PET-MAD, 2 runs (143 to 145 atoms): 336 to 5,842 s each on 16 vCPUs (AMD EPYC).", "force constants on the learned potential PET-MAD, from which DFT's optimiser starts, 7 runs (143 to 144 atoms): 36 to 97 s each on 8 vCPUs (AMD EPYC, Intel Xeon).", "r²SCAN relaxations of forms, paths and saddles in the DFT code, 9 runs (143 to 144 atoms): 10 to 85 s each on one H100.", "r²SCAN single point, with a search for lower electronic states, in the DFT code, 16 runs (107 to 144 atoms): 44 to 92 s each on one H100.", "PBEsol stresses of the perfect crystal, for its lattice, in the DFT code (1 atoms): 5 s on 16 vCPUs (AMD EPYC).", "PBEsol single point, with a search for lower electronic states, in the DFT code, 5 runs (143 to 144 atoms): 26 to 47 s each on one H100.", "RPBE stresses of the perfect crystal, for its lattice, in the DFT code (1 atoms): 5 s on 16 vCPUs (AMD EPYC).", "RPBE single point, with a search for lower electronic states, in the DFT code, 5 runs (143 to 144 atoms): 27 to 34 s each on one H100.", "r²SCAN single point, with a search for lower electronic states, in the DFT code, 2 runs (108 to 144 atoms): 49 to 61 s each on one H200.", "PBEsol single point, with a search for lower electronic states, in the DFT code (144 atoms): 27 s on one H200.", "RPBE single point, with a search for lower electronic states, in the DFT code (144 atoms): 25 s on one H200.", "r²SCAN relaxations of forms, paths and saddles in the DFT code, 10 runs (107 to 108 atoms): 241 to 1,097 s each on 8 vCPUs (AMD EPYC, AMD EPYC 9755).", "PBEsol single point, with a search for lower electronic states, in the DFT code, 5 runs (107 to 108 atoms): 218 to 411 s each on 8 vCPUs (AMD EPYC, AMD EPYC 9755, Intel Xeon).", "RPBE single point, with a search for lower electronic states, in the DFT code, 5 runs (107 to 108 atoms): 221 to 551 s each on 8 vCPUs (AMD EPYC, AMD EPYC 9755, Intel Xeon)."]}